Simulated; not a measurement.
{"series": "Thermal ALD from Mo((CH3)3CN)2(N(CH3)2)2 and SiH3N(CH3)2", "what_changes": "the film or its face", "about": "These values are gathered from the members' own records, and the series may have further members that aren't given here. A pair of members is compared in the methods that have both. The methods disagree on it if two put it in opposite orders, each by more than any stated margin, and it's otherwise too close to tell if one is within that margin. Signs are counted likewise. A percentage is null where the mean size is within the margin. Agreement between methods doesn't show that they're right.", "quantities": [{"quantity": "the lowest temperature at which the precursor by itself goes on depositing its metal, or a carbide, nitride, oxide or phosphide of it, in K", "methods_and_checks": ["Our own mean-field simulations of thermal ALD on one face of the film, every 25 °C from 50 to 650 °C, with rate constants from plane-wave DFT: rev-vdW-DF2's structures and vibrations, and each functional's single points. Doses are 10 Pa of the precursor for 2 s and 100 Pa of each co-reactant for 10 s. optB88-vdW is close kin to rev-vdW-DF2, and RPBE has no dispersion, which can give a molecule a false barrier to landing. The model has only the film's own surface and buries free carbon only where a quantity says so, so it can miss the decomposition that ends a real window. It assumes that by-products never return, so that an uphill cycle can run, that a dose of Si or B limits itself, and that just one layer of a compound film can react in a cycle, and mixes freely. It also assumes that H and a co-reactant's own species don't crowd the precursor's, though in DFT's layers they do. Many windows rest on that, so a note gives rev-vdW-DF2's value with shared crowding where it differs. Each cycle has its own list of steps, whose choice can change a carbon-bearing precursor's growth hundreds of times, and decide whether there is any. A full layer can jam, since a step's products need their whole size in it, which can give a false lack of growth. Growth can be very sensitive to those sizes: making one residue 7% smaller cut one cycle's a hundredfold, and giving fragments that differ only in H their own sizes, in place of one, moved some onsets by over 200 K, in several functionals alike. Growth counts as the film's where it's near its composition, the precursor doesn't go on depositing with its residues, and no one foreign solid stays favoured, with over one atom a nm² of its foreign elements on the face, through all the doses (in unlimited growth, the precursor's) of the last cycle, or of most of the last ones where they swing. One usually is after some dose, so a real film may be impure. Growth doesn't count as self-limited where a longer dose of the precursor, or of a co-reactant with Al or Zn, was found to raise the deposit steeply, to several layers. All four functionals put every checked deposition from a halide, a carbonyl or RuO4 too far uphill, by about half of its enthalpy's mean size, so a lack of growth, or etching, may be false even where they agree. This model missed our pass mark against published processes (70% of each outcome right, and temperatures within 50 K, better than guessing their median and 75% in order). So did an earlier version, whose cases guided its changes. It ran at its own doses, on flat faces, and is fitted to no case, but wasn't built blind to any. Growth counted, self-limited or not, at any temperature that the paper tried, unless one foreign solid stayed favoured. The figures are rev-vdW-DF2's. Its new cases are too few for a pass. Of 6 processes that grew the metal, it grew it in 3, but all of those are just old cases with one more dose. In 6 that grew an oxide or a nitride, it grew no metal, but nothing else either. For 7 precursors, its temperatures of decomposition were a mean 219 K from the published ones (42% of the absolute temperature; +162 K with its sign), or 120 K (23%; +40 K) if their carbon can become graphite, against 85 K for guessing their median. Many of the published ones are only upper bounds, and one is disputed. On the old cases, which are no test of the changes, it grew the metal in 19 of the 24 that did (RPBE in 4, and rev-vdW-DF2 in 2 if every adsorbate crowds every other), and wrongly in 3 of the 11 that didn't. It was off by 78 K (16%; +58 K) in 18 lowest reported temperatures of growth, against 47 K for guessing, and by 267 K (50%; +255 K) in 8 of decomposition, or 126 K (24%; +37 K) with graphite, against 86 K. Temperatures outside 50 to 650 °C count as those ends, and without graphite 9 of the 15 precursors didn't decompose below 650 °C. Most of the processes that grew the metal burn the ligands of Ru, Rh or Ir, and none confirms the model's growth from a chloride, or of a silicide or an aluminide. The model also missed our pass mark on published processes for Co, Cu, Ni, Pt, W and four nitrides, with no silicide or aluminide among them. They were listed beforehand, but the model was then changed after runs on closely related cycles, and a few weren't calculated. In rev-vdW-DF2 it grew the metal in 13 of 15 that did (7 if every adsorbate crowds every other, and 4 in RPBE), though two of those were only a Cu precursor's own decomposition. The count stayed at 13 until more of nitrogen's steps were added, which made it 14, but that came after these results had been seen, so the gain is no test. It grew the metal in just 2 of 12 more that had been set aside as poorer tests. It grew a conducting nitride in 2 of 10 that did, and only from 450 °C. Of 28 that gave an oxide, another nitride or nothing, it wrongly grew the conductor in 11 (4 with that crowding), and nothing in 14. With O₂ or O₃ as the only co-reactant, all 12 processes of Co, Cu, Ni and W really gave oxides, but it gave the metal in 7. It was off by a mean 122 K (23% of the absolute temperature; +89 K with its sign) in 11 lowest reported temperatures of growth, most of all on the nitrides, against 79 K for guessing their median. In 11 temperatures of decomposition, many only bounds and none on Cu or Ni, it was off by 264 K (51%; +264 K), or 135 K (26%; +84 K) with graphite, against 66 K. Those figures count as 650 °C the 2 that didn't grow below that, and the 7 that didn't decompose (1 with graphite)."], "members": [{"member": "Mo₃Si(110)", "note": "No temperature can be given in RPBE. With shared crowding, 523 K. Any metal from the precursor by itself grows at this compound face's rates, though it would soon cover the face, so such growth may be false. The precursor's carbon has no sink in the model's main runs, so any that stays shuts the face, and limits the growth by assumption. A lack of deposition by the precursor alone, or a window's upper end, is therefore no sign that it's stable. In the other limit, if its carbon can also become graphite with no barrier, which may be too easy, the precursor alone first goes on depositing at 250 °C in rev-vdW-DF2. Only bare C atoms and chains become graphite, so any other fragments can jam the face, and delay that by over 100 K. Near or below the simulated amounts of N*, DFT's layers rebuild the face or react, so their saturation is unsure, and a real face may go on reacting.", "rev-vdW-DF2": 548.0, "optB88-vdW": 573.0}, {"member": "Mo₅Si₃(110)", "note": "No temperature can be given in RPBE. Any metal from the precursor by itself grows at this compound face's rates, though it would soon cover the face, so such growth may be false. At 425 to 450 °C in rev-vdW-DF2; 500 to 550 °C in r²SCAN+rVV10; 375 to 475 °C in optB88-vdW the deposit rises in step with the precursor's dose, though the precursor alone deposits almost nothing. That run has only the shared steps, and may crowd the precursor's own O, N or Si differently, so either result may be false. The precursor's carbon has no sink in the model's main runs, so any that stays shuts the face, and limits the growth by assumption. A lack of deposition by the precursor alone, or a window's upper end, is therefore no sign that it's stable. In the other limit, if its carbon can also become graphite with no barrier, which may be too easy, the precursor alone first goes on depositing at 475 °C in rev-vdW-DF2. Only bare C atoms and chains become graphite, so any other fragments can jam the face, and delay that by over 100 K.", "rev-vdW-DF2": 748.0, "optB88-vdW": 798.0}, {"member": "hexagonal MoSi₂(10-11)", "note": "No temperature can be given in RPBE. Any metal from the precursor by itself grows at this compound face's rates, though it would soon cover the face, so such growth may be false. At 525 °C in optB88-vdW the deposit rises in step with the precursor's dose, though the precursor alone deposits almost nothing. That run has only the shared steps, and may crowd the precursor's own O, N or Si differently, so either result may be false. The precursor's carbon has no sink in the model's main runs, so any that stays shuts the face, and limits the growth by assumption. A lack of deposition by the precursor alone, or a window's upper end, is therefore no sign that it's stable. In the other limit, if its carbon can also become graphite with no barrier, which may be too easy, the precursor alone first goes on depositing at 550 °C in rev-vdW-DF2. Only bare C atoms and chains become graphite, so any other fragments can jam the face, and delay that by over 100 K. Near or below the simulated amounts of N*, DFT's layers rebuild the face or react, so their saturation is unsure, and a real face may go on reacting.", "r²SCAN+rVV10": 923.0}, {"member": "tetragonal MoSi₂(110)", "note": "No temperature can be given in rev-vdW-DF2, r²SCAN+rVV10 and RPBE. With shared crowding, 923 K. Any metal from the precursor by itself grows at this compound face's rates, though it would soon cover the face, so such growth may be false. The precursor's carbon has no sink in the model's main runs, so any that stays shuts the face, and limits the growth by assumption. A lack of deposition by the precursor alone, or a window's upper end, is therefore no sign that it's stable. In the other limit, if its carbon can also become graphite with no barrier, which may be too easy, the precursor alone first goes on depositing at 400 °C in rev-vdW-DF2. Only bare C atoms and chains become graphite, so any other fragments can jam the face, and delay that by over 100 K. Near or below the simulated amounts of N*, DFT's layers rebuild the face or react, so their saturation is unsure, and a real face may go on reacting.", "optB88-vdW": 898.0}, {"member": "tetragonal MoSi₂(112)", "note": "No temperature can be given in RPBE. With shared crowding, 573 K. Any metal from the precursor by itself grows at this compound face's rates, though it would soon cover the face, so such growth may be false. At 350 to 400 °C in rev-vdW-DF2; 325 to 375 °C in r²SCAN+rVV10; 375 to 450 °C in optB88-vdW the deposit rises in step with the precursor's dose, though the precursor alone deposits almost nothing. That run has only the shared steps, and may crowd the precursor's own O, N or Si differently, so either result may be false. The precursor's carbon has no sink in the model's main runs, so any that stays shuts the face, and limits the growth by assumption. A lack of deposition by the precursor alone, or a window's upper end, is therefore no sign that it's stable. In the other limit, if its carbon can also become graphite with no barrier, which may be too easy, the precursor alone first goes on depositing at 500 °C in rev-vdW-DF2. Only bare C atoms and chains become graphite, so any other fragments can jam the face, and delay that by over 100 K. Near or below the simulated amounts of N*, DFT's layers rebuild the face or react, so their saturation is unsure, and a real face may go on reacting.", "rev-vdW-DF2": 773.0, "r²SCAN+rVV10": 523.0, "optB88-vdW": 798.0}]}, {"quantity": "the lowest temperature at which one dose of the precursor by itself leaves a C atom a nm² in broken ligands, in K", "methods_and_checks": ["Our own mean-field simulations of thermal ALD on one face of the film, every 25 °C from 50 to 650 °C, with rate constants from plane-wave DFT: rev-vdW-DF2's structures and vibrations, and each functional's single points. Doses are 10 Pa of the precursor for 2 s and 100 Pa of each co-reactant for 10 s. optB88-vdW is close kin to rev-vdW-DF2, and RPBE has no dispersion, which can give a molecule a false barrier to landing. The model has only the film's own surface and buries free carbon only where a quantity says so, so it can miss the decomposition that ends a real window. It assumes that by-products never return, so that an uphill cycle can run, that a dose of Si or B limits itself, and that just one layer of a compound film can react in a cycle, and mixes freely. It also assumes that H and a co-reactant's own species don't crowd the precursor's, though in DFT's layers they do. Many windows rest on that, so a note gives rev-vdW-DF2's value with shared crowding where it differs. Each cycle has its own list of steps, whose choice can change a carbon-bearing precursor's growth hundreds of times, and decide whether there is any. A full layer can jam, since a step's products need their whole size in it, which can give a false lack of growth. Growth can be very sensitive to those sizes: making one residue 7% smaller cut one cycle's a hundredfold, and giving fragments that differ only in H their own sizes, in place of one, moved some onsets by over 200 K, in several functionals alike. Growth counts as the film's where it's near its composition, the precursor doesn't go on depositing with its residues, and no one foreign solid stays favoured, with over one atom a nm² of its foreign elements on the face, through all the doses (in unlimited growth, the precursor's) of the last cycle, or of most of the last ones where they swing. One usually is after some dose, so a real film may be impure. Growth doesn't count as self-limited where a longer dose of the precursor, or of a co-reactant with Al or Zn, was found to raise the deposit steeply, to several layers. All four functionals put every checked deposition from a halide, a carbonyl or RuO4 too far uphill, by about half of its enthalpy's mean size, so a lack of growth, or etching, may be false even where they agree. This model missed our pass mark against published processes (70% of each outcome right, and temperatures within 50 K, better than guessing their median and 75% in order). So did an earlier version, whose cases guided its changes. It ran at its own doses, on flat faces, and is fitted to no case, but wasn't built blind to any. Growth counted, self-limited or not, at any temperature that the paper tried, unless one foreign solid stayed favoured. The figures are rev-vdW-DF2's. Its new cases are too few for a pass. Of 6 processes that grew the metal, it grew it in 3, but all of those are just old cases with one more dose. In 6 that grew an oxide or a nitride, it grew no metal, but nothing else either. For 7 precursors, its temperatures of decomposition were a mean 219 K from the published ones (42% of the absolute temperature; +162 K with its sign), or 120 K (23%; +40 K) if their carbon can become graphite, against 85 K for guessing their median. Many of the published ones are only upper bounds, and one is disputed. On the old cases, which are no test of the changes, it grew the metal in 19 of the 24 that did (RPBE in 4, and rev-vdW-DF2 in 2 if every adsorbate crowds every other), and wrongly in 3 of the 11 that didn't. It was off by 78 K (16%; +58 K) in 18 lowest reported temperatures of growth, against 47 K for guessing, and by 267 K (50%; +255 K) in 8 of decomposition, or 126 K (24%; +37 K) with graphite, against 86 K. Temperatures outside 50 to 650 °C count as those ends, and without graphite 9 of the 15 precursors didn't decompose below 650 °C. Most of the processes that grew the metal burn the ligands of Ru, Rh or Ir, and none confirms the model's growth from a chloride, or of a silicide or an aluminide. The model also missed our pass mark on published processes for Co, Cu, Ni, Pt, W and four nitrides, with no silicide or aluminide among them. They were listed beforehand, but the model was then changed after runs on closely related cycles, and a few weren't calculated. In rev-vdW-DF2 it grew the metal in 13 of 15 that did (7 if every adsorbate crowds every other, and 4 in RPBE), though two of those were only a Cu precursor's own decomposition. The count stayed at 13 until more of nitrogen's steps were added, which made it 14, but that came after these results had been seen, so the gain is no test. It grew the metal in just 2 of 12 more that had been set aside as poorer tests. It grew a conducting nitride in 2 of 10 that did, and only from 450 °C. Of 28 that gave an oxide, another nitride or nothing, it wrongly grew the conductor in 11 (4 with that crowding), and nothing in 14. With O₂ or O₃ as the only co-reactant, all 12 processes of Co, Cu, Ni and W really gave oxides, but it gave the metal in 7. It was off by a mean 122 K (23% of the absolute temperature; +89 K with its sign) in 11 lowest reported temperatures of growth, most of all on the nitrides, against 79 K for guessing their median. In 11 temperatures of decomposition, many only bounds and none on Cu or Ni, it was off by 264 K (51%; +264 K), or 135 K (26%; +84 K) with graphite, against 66 K. Those figures count as 650 °C the 2 that didn't grow below that, and the 7 that didn't decompose (1 with graphite)."], "members": [{"member": "Mo₃Si(110)", "note": "None up to 923 K in RPBE. Perhaps lower in rev-vdW-DF2. Any metal from the precursor by itself grows at this compound face's rates, though it would soon cover the face, so such growth may be false. The precursor's carbon has no sink in the model's main runs, so any that stays shuts the face, and limits the growth by assumption. A lack of deposition by the precursor alone, or a window's upper end, is therefore no sign that it's stable. In the other limit, if its carbon can also become graphite with no barrier, which may be too easy, the precursor alone first goes on depositing at 250 °C in rev-vdW-DF2. Only bare C atoms and chains become graphite, so any other fragments can jam the face, and delay that by over 100 K. Near or below the simulated amounts of N*, DFT's layers rebuild the face or react, so their saturation is unsure, and a real face may go on reacting.", "rev-vdW-DF2": 323.0, "r²SCAN+rVV10": 348.0, "optB88-vdW": 348.0}, {"member": "Mo₅Si₃(110)", "note": "None up to 923 K in RPBE. Perhaps lower in rev-vdW-DF2, r²SCAN+rVV10 and optB88-vdW. Any metal from the precursor by itself grows at this compound face's rates, though it would soon cover the face, so such growth may be false. At 425 to 450 °C in rev-vdW-DF2; 500 to 550 °C in r²SCAN+rVV10; 375 to 475 °C in optB88-vdW the deposit rises in step with the precursor's dose, though the precursor alone deposits almost nothing. That run has only the shared steps, and may crowd the precursor's own O, N or Si differently, so either result may be false. The precursor's carbon has no sink in the model's main runs, so any that stays shuts the face, and limits the growth by assumption. A lack of deposition by the precursor alone, or a window's upper end, is therefore no sign that it's stable. In the other limit, if its carbon can also become graphite with no barrier, which may be too easy, the precursor alone first goes on depositing at 475 °C in rev-vdW-DF2. Only bare C atoms and chains become graphite, so any other fragments can jam the face, and delay that by over 100 K.", "rev-vdW-DF2": 323.0, "r²SCAN+rVV10": 323.0, "optB88-vdW": 323.0}, {"member": "hexagonal MoSi₂(10-11)", "note": "None up to 923 K in RPBE. Perhaps lower in rev-vdW-DF2, r²SCAN+rVV10 and optB88-vdW. Any metal from the precursor by itself grows at this compound face's rates, though it would soon cover the face, so such growth may be false. At 525 °C in optB88-vdW the deposit rises in step with the precursor's dose, though the precursor alone deposits almost nothing. That run has only the shared steps, and may crowd the precursor's own O, N or Si differently, so either result may be false. The precursor's carbon has no sink in the model's main runs, so any that stays shuts the face, and limits the growth by assumption. A lack of deposition by the precursor alone, or a window's upper end, is therefore no sign that it's stable. In the other limit, if its carbon can also become graphite with no barrier, which may be too easy, the precursor alone first goes on depositing at 550 °C in rev-vdW-DF2. Only bare C atoms and chains become graphite, so any other fragments can jam the face, and delay that by over 100 K. Near or below the simulated amounts of N*, DFT's layers rebuild the face or react, so their saturation is unsure, and a real face may go on reacting.", "rev-vdW-DF2": 323.0, "r²SCAN+rVV10": 323.0, "optB88-vdW": 323.0}, {"member": "tetragonal MoSi₂(110)", "note": "None up to 923 K in RPBE. Perhaps lower in rev-vdW-DF2, r²SCAN+rVV10 and optB88-vdW. Any metal from the precursor by itself grows at this compound face's rates, though it would soon cover the face, so such growth may be false. The precursor's carbon has no sink in the model's main runs, so any that stays shuts the face, and limits the growth by assumption. A lack of deposition by the precursor alone, or a window's upper end, is therefore no sign that it's stable. In the other limit, if its carbon can also become graphite with no barrier, which may be too easy, the precursor alone first goes on depositing at 400 °C in rev-vdW-DF2. Only bare C atoms and chains become graphite, so any other fragments can jam the face, and delay that by over 100 K. Near or below the simulated amounts of N*, DFT's layers rebuild the face or react, so their saturation is unsure, and a real face may go on reacting.", "rev-vdW-DF2": 323.0, "r²SCAN+rVV10": 323.0, "optB88-vdW": 323.0}, {"member": "tetragonal MoSi₂(112)", "note": "None up to 923 K in rev-vdW-DF2, r²SCAN+rVV10, optB88-vdW and RPBE. Any metal from the precursor by itself grows at this compound face's rates, though it would soon cover the face, so such growth may be false. At 350 to 400 °C in rev-vdW-DF2; 325 to 375 °C in r²SCAN+rVV10; 375 to 450 °C in optB88-vdW the deposit rises in step with the precursor's dose, though the precursor alone deposits almost nothing. That run has only the shared steps, and may crowd the precursor's own O, N or Si differently, so either result may be false. The precursor's carbon has no sink in the model's main runs, so any that stays shuts the face, and limits the growth by assumption. A lack of deposition by the precursor alone, or a window's upper end, is therefore no sign that it's stable. In the other limit, if its carbon can also become graphite with no barrier, which may be too easy, the precursor alone first goes on depositing at 500 °C in rev-vdW-DF2. Only bare C atoms and chains become graphite, so any other fragments can jam the face, and delay that by over 100 K. Near or below the simulated amounts of N*, DFT's layers rebuild the face or react, so their saturation is unsure, and a real face may go on reacting."}], "agreement": {"margin": 25.0, "all methods": {"on_each_member's_sign": {"agree": 4, "disagree": 0}, "on_each_pair's_order": {"agree": 0, "disagree": 0, "too_close_to_tell": 6}}, "r²SCAN+rVV10 against rev-vdW-DF2": {"on_each_member's_sign": {"agree": 4, "disagree": 0}, "on_each_pair's_order": {"agree": 0, "disagree": 0, "too_close_to_tell": 6}, "mean_difference": 6.25, "mean_absolute_difference_as_percent_of_the_mean_size": 1.9, "mean_absolute_difference_in_changes_between_members_as_percent_of_their_mean_size": null}, "optB88-vdW against rev-vdW-DF2": {"on_each_member's_sign": {"agree": 4, "disagree": 0}, "on_each_pair's_order": {"agree": 0, "disagree": 0, "too_close_to_tell": 6}, "mean_difference": 6.25, "mean_absolute_difference_as_percent_of_the_mean_size": 1.9, "mean_absolute_difference_in_changes_between_members_as_percent_of_their_mean_size": null}}}, {"quantity": "the lowest temperature at which the precursor by itself goes on depositing if its carbon can also become graphite with no barrier, in K", "methods_and_checks": ["Our own mean-field simulations of thermal ALD on one face of the film, every 25 °C from 50 to 650 °C, with rate constants from plane-wave DFT: rev-vdW-DF2's structures and vibrations, and each functional's single points. Doses are 10 Pa of the precursor for 2 s and 100 Pa of each co-reactant for 10 s. optB88-vdW is close kin to rev-vdW-DF2, and RPBE has no dispersion, which can give a molecule a false barrier to landing. The model has only the film's own surface and buries free carbon only where a quantity says so, so it can miss the decomposition that ends a real window. It assumes that by-products never return, so that an uphill cycle can run, that a dose of Si or B limits itself, and that just one layer of a compound film can react in a cycle, and mixes freely. It also assumes that H and a co-reactant's own species don't crowd the precursor's, though in DFT's layers they do. Many windows rest on that, so a note gives rev-vdW-DF2's value with shared crowding where it differs. Each cycle has its own list of steps, whose choice can change a carbon-bearing precursor's growth hundreds of times, and decide whether there is any. A full layer can jam, since a step's products need their whole size in it, which can give a false lack of growth. Growth can be very sensitive to those sizes: making one residue 7% smaller cut one cycle's a hundredfold, and giving fragments that differ only in H their own sizes, in place of one, moved some onsets by over 200 K, in several functionals alike. Growth counts as the film's where it's near its composition, the precursor doesn't go on depositing with its residues, and no one foreign solid stays favoured, with over one atom a nm² of its foreign elements on the face, through all the doses (in unlimited growth, the precursor's) of the last cycle, or of most of the last ones where they swing. One usually is after some dose, so a real film may be impure. Growth doesn't count as self-limited where a longer dose of the precursor, or of a co-reactant with Al or Zn, was found to raise the deposit steeply, to several layers. All four functionals put every checked deposition from a halide, a carbonyl or RuO4 too far uphill, by about half of its enthalpy's mean size, so a lack of growth, or etching, may be false even where they agree. This model missed our pass mark against published processes (70% of each outcome right, and temperatures within 50 K, better than guessing their median and 75% in order). So did an earlier version, whose cases guided its changes. It ran at its own doses, on flat faces, and is fitted to no case, but wasn't built blind to any. Growth counted, self-limited or not, at any temperature that the paper tried, unless one foreign solid stayed favoured. The figures are rev-vdW-DF2's. Its new cases are too few for a pass. Of 6 processes that grew the metal, it grew it in 3, but all of those are just old cases with one more dose. In 6 that grew an oxide or a nitride, it grew no metal, but nothing else either. For 7 precursors, its temperatures of decomposition were a mean 219 K from the published ones (42% of the absolute temperature; +162 K with its sign), or 120 K (23%; +40 K) if their carbon can become graphite, against 85 K for guessing their median. Many of the published ones are only upper bounds, and one is disputed. On the old cases, which are no test of the changes, it grew the metal in 19 of the 24 that did (RPBE in 4, and rev-vdW-DF2 in 2 if every adsorbate crowds every other), and wrongly in 3 of the 11 that didn't. It was off by 78 K (16%; +58 K) in 18 lowest reported temperatures of growth, against 47 K for guessing, and by 267 K (50%; +255 K) in 8 of decomposition, or 126 K (24%; +37 K) with graphite, against 86 K. Temperatures outside 50 to 650 °C count as those ends, and without graphite 9 of the 15 precursors didn't decompose below 650 °C. Most of the processes that grew the metal burn the ligands of Ru, Rh or Ir, and none confirms the model's growth from a chloride, or of a silicide or an aluminide. The model also missed our pass mark on published processes for Co, Cu, Ni, Pt, W and four nitrides, with no silicide or aluminide among them. They were listed beforehand, but the model was then changed after runs on closely related cycles, and a few weren't calculated. In rev-vdW-DF2 it grew the metal in 13 of 15 that did (7 if every adsorbate crowds every other, and 4 in RPBE), though two of those were only a Cu precursor's own decomposition. The count stayed at 13 until more of nitrogen's steps were added, which made it 14, but that came after these results had been seen, so the gain is no test. It grew the metal in just 2 of 12 more that had been set aside as poorer tests. It grew a conducting nitride in 2 of 10 that did, and only from 450 °C. Of 28 that gave an oxide, another nitride or nothing, it wrongly grew the conductor in 11 (4 with that crowding), and nothing in 14. With O₂ or O₃ as the only co-reactant, all 12 processes of Co, Cu, Ni and W really gave oxides, but it gave the metal in 7. It was off by a mean 122 K (23% of the absolute temperature; +89 K with its sign) in 11 lowest reported temperatures of growth, most of all on the nitrides, against 79 K for guessing their median. In 11 temperatures of decomposition, many only bounds and none on Cu or Ni, it was off by 264 K (51%; +264 K), or 135 K (26%; +84 K) with graphite, against 66 K. Those figures count as 650 °C the 2 that didn't grow below that, and the 7 that didn't decompose (1 with graphite)."], "members": [{"member": "Mo₃Si(110)", "note": "No temperature can be given in RPBE. Any metal from the precursor by itself grows at this compound face's rates, though it would soon cover the face, so such growth may be false. The precursor's carbon has no sink in the model's main runs, so any that stays shuts the face, and limits the growth by assumption. A lack of deposition by the precursor alone, or a window's upper end, is therefore no sign that it's stable. In the other limit, if its carbon can also become graphite with no barrier, which may be too easy, the precursor alone first goes on depositing at 250 °C in rev-vdW-DF2. Only bare C atoms and chains become graphite, so any other fragments can jam the face, and delay that by over 100 K. Near or below the simulated amounts of N*, DFT's layers rebuild the face or react, so their saturation is unsure, and a real face may go on reacting.", "rev-vdW-DF2": 523.0, "optB88-vdW": 573.0}, {"member": "Mo₅Si₃(110)", "note": "No temperature can be given in RPBE. Any metal from the precursor by itself grows at this compound face's rates, though it would soon cover the face, so such growth may be false. At 425 to 450 °C in rev-vdW-DF2; 500 to 550 °C in r²SCAN+rVV10; 375 to 475 °C in optB88-vdW the deposit rises in step with the precursor's dose, though the precursor alone deposits almost nothing. That run has only the shared steps, and may crowd the precursor's own O, N or Si differently, so either result may be false. The precursor's carbon has no sink in the model's main runs, so any that stays shuts the face, and limits the growth by assumption. A lack of deposition by the precursor alone, or a window's upper end, is therefore no sign that it's stable. In the other limit, if its carbon can also become graphite with no barrier, which may be too easy, the precursor alone first goes on depositing at 475 °C in rev-vdW-DF2. Only bare C atoms and chains become graphite, so any other fragments can jam the face, and delay that by over 100 K.", "rev-vdW-DF2": 748.0, "optB88-vdW": 798.0}, {"member": "hexagonal MoSi₂(10-11)", "note": "No temperature can be given in RPBE. Any metal from the precursor by itself grows at this compound face's rates, though it would soon cover the face, so such growth may be false. At 525 °C in optB88-vdW the deposit rises in step with the precursor's dose, though the precursor alone deposits almost nothing. That run has only the shared steps, and may crowd the precursor's own O, N or Si differently, so either result may be false. The precursor's carbon has no sink in the model's main runs, so any that stays shuts the face, and limits the growth by assumption. A lack of deposition by the precursor alone, or a window's upper end, is therefore no sign that it's stable. In the other limit, if its carbon can also become graphite with no barrier, which may be too easy, the precursor alone first goes on depositing at 550 °C in rev-vdW-DF2. Only bare C atoms and chains become graphite, so any other fragments can jam the face, and delay that by over 100 K. Near or below the simulated amounts of N*, DFT's layers rebuild the face or react, so their saturation is unsure, and a real face may go on reacting.", "r²SCAN+rVV10": 923.0}, {"member": "tetragonal MoSi₂(110)", "note": "No temperature can be given in RPBE. Any metal from the precursor by itself grows at this compound face's rates, though it would soon cover the face, so such growth may be false. The precursor's carbon has no sink in the model's main runs, so any that stays shuts the face, and limits the growth by assumption. A lack of deposition by the precursor alone, or a window's upper end, is therefore no sign that it's stable. In the other limit, if its carbon can also become graphite with no barrier, which may be too easy, the precursor alone first goes on depositing at 400 °C in rev-vdW-DF2. Only bare C atoms and chains become graphite, so any other fragments can jam the face, and delay that by over 100 K. Near or below the simulated amounts of N*, DFT's layers rebuild the face or react, so their saturation is unsure, and a real face may go on reacting.", "rev-vdW-DF2": 673.0, "r²SCAN+rVV10": 873.0, "optB88-vdW": 673.0}, {"member": "tetragonal MoSi₂(112)", "note": "No temperature can be given in RPBE. With shared crowding, 573 K. Any metal from the precursor by itself grows at this compound face's rates, though it would soon cover the face, so such growth may be false. At 350 to 400 °C in rev-vdW-DF2; 325 to 375 °C in r²SCAN+rVV10; 375 to 450 °C in optB88-vdW the deposit rises in step with the precursor's dose, though the precursor alone deposits almost nothing. That run has only the shared steps, and may crowd the precursor's own O, N or Si differently, so either result may be false. The precursor's carbon has no sink in the model's main runs, so any that stays shuts the face, and limits the growth by assumption. A lack of deposition by the precursor alone, or a window's upper end, is therefore no sign that it's stable. In the other limit, if its carbon can also become graphite with no barrier, which may be too easy, the precursor alone first goes on depositing at 500 °C in rev-vdW-DF2. Only bare C atoms and chains become graphite, so any other fragments can jam the face, and delay that by over 100 K. Near or below the simulated amounts of N*, DFT's layers rebuild the face or react, so their saturation is unsure, and a real face may go on reacting.", "rev-vdW-DF2": 773.0, "r²SCAN+rVV10": 523.0, "optB88-vdW": 798.0}]}, {"quantity": "the width of the film's window of self-limited growth up to 400 °C, in K (25 for each temperature in it)", "methods_and_checks": ["Our own mean-field simulations of thermal ALD on one face of the film, every 25 °C from 50 to 650 °C, with rate constants from plane-wave DFT: rev-vdW-DF2's structures and vibrations, and each functional's single points. Doses are 10 Pa of the precursor for 2 s and 100 Pa of each co-reactant for 10 s. optB88-vdW is close kin to rev-vdW-DF2, and RPBE has no dispersion, which can give a molecule a false barrier to landing. The model has only the film's own surface and buries free carbon only where a quantity says so, so it can miss the decomposition that ends a real window. It assumes that by-products never return, so that an uphill cycle can run, that a dose of Si or B limits itself, and that just one layer of a compound film can react in a cycle, and mixes freely. It also assumes that H and a co-reactant's own species don't crowd the precursor's, though in DFT's layers they do. Many windows rest on that, so a note gives rev-vdW-DF2's value with shared crowding where it differs. Each cycle has its own list of steps, whose choice can change a carbon-bearing precursor's growth hundreds of times, and decide whether there is any. A full layer can jam, since a step's products need their whole size in it, which can give a false lack of growth. Growth can be very sensitive to those sizes: making one residue 7% smaller cut one cycle's a hundredfold, and giving fragments that differ only in H their own sizes, in place of one, moved some onsets by over 200 K, in several functionals alike. Growth counts as the film's where it's near its composition, the precursor doesn't go on depositing with its residues, and no one foreign solid stays favoured, with over one atom a nm² of its foreign elements on the face, through all the doses (in unlimited growth, the precursor's) of the last cycle, or of most of the last ones where they swing. One usually is after some dose, so a real film may be impure. Growth doesn't count as self-limited where a longer dose of the precursor, or of a co-reactant with Al or Zn, was found to raise the deposit steeply, to several layers. All four functionals put every checked deposition from a halide, a carbonyl or RuO4 too far uphill, by about half of its enthalpy's mean size, so a lack of growth, or etching, may be false even where they agree. This model missed our pass mark against published processes (70% of each outcome right, and temperatures within 50 K, better than guessing their median and 75% in order). So did an earlier version, whose cases guided its changes. It ran at its own doses, on flat faces, and is fitted to no case, but wasn't built blind to any. Growth counted, self-limited or not, at any temperature that the paper tried, unless one foreign solid stayed favoured. The figures are rev-vdW-DF2's. Its new cases are too few for a pass. Of 6 processes that grew the metal, it grew it in 3, but all of those are just old cases with one more dose. In 6 that grew an oxide or a nitride, it grew no metal, but nothing else either. For 7 precursors, its temperatures of decomposition were a mean 219 K from the published ones (42% of the absolute temperature; +162 K with its sign), or 120 K (23%; +40 K) if their carbon can become graphite, against 85 K for guessing their median. Many of the published ones are only upper bounds, and one is disputed. On the old cases, which are no test of the changes, it grew the metal in 19 of the 24 that did (RPBE in 4, and rev-vdW-DF2 in 2 if every adsorbate crowds every other), and wrongly in 3 of the 11 that didn't. It was off by 78 K (16%; +58 K) in 18 lowest reported temperatures of growth, against 47 K for guessing, and by 267 K (50%; +255 K) in 8 of decomposition, or 126 K (24%; +37 K) with graphite, against 86 K. Temperatures outside 50 to 650 °C count as those ends, and without graphite 9 of the 15 precursors didn't decompose below 650 °C. Most of the processes that grew the metal burn the ligands of Ru, Rh or Ir, and none confirms the model's growth from a chloride, or of a silicide or an aluminide. The model also missed our pass mark on published processes for Co, Cu, Ni, Pt, W and four nitrides, with no silicide or aluminide among them. They were listed beforehand, but the model was then changed after runs on closely related cycles, and a few weren't calculated. In rev-vdW-DF2 it grew the metal in 13 of 15 that did (7 if every adsorbate crowds every other, and 4 in RPBE), though two of those were only a Cu precursor's own decomposition. The count stayed at 13 until more of nitrogen's steps were added, which made it 14, but that came after these results had been seen, so the gain is no test. It grew the metal in just 2 of 12 more that had been set aside as poorer tests. It grew a conducting nitride in 2 of 10 that did, and only from 450 °C. Of 28 that gave an oxide, another nitride or nothing, it wrongly grew the conductor in 11 (4 with that crowding), and nothing in 14. With O₂ or O₃ as the only co-reactant, all 12 processes of Co, Cu, Ni and W really gave oxides, but it gave the metal in 7. It was off by a mean 122 K (23% of the absolute temperature; +89 K with its sign) in 11 lowest reported temperatures of growth, most of all on the nitrides, against 79 K for guessing their median. In 11 temperatures of decomposition, many only bounds and none on Cu or Ni, it was off by 264 K (51%; +264 K), or 135 K (26%; +84 K) with graphite, against 66 K. Those figures count as 650 °C the 2 that didn't grow below that, and the 7 that didn't decompose (1 with graphite)."], "members": [{"member": "Mo₃Si(110)", "note": "Any metal from the precursor by itself grows at this compound face's rates, though it would soon cover the face, so such growth may be false. The precursor's carbon has no sink in the model's main runs, so any that stays shuts the face, and limits the growth by assumption. A lack of deposition by the precursor alone, or a window's upper end, is therefore no sign that it's stable. In the other limit, if its carbon can also become graphite with no barrier, which may be too easy, the precursor alone first goes on depositing at 250 °C in rev-vdW-DF2. Only bare C atoms and chains become graphite, so any other fragments can jam the face, and delay that by over 100 K. At 275 and 400 °C in rev-vdW-DF2 the cycles don't settle, but swing, and their mean is given. Such swings need the model's uniform layer, and may not be real. In rev-vdW-DF2 at 350 to 400 °C a dose converts or removes nearly all of the main solid in the one layer within reach, so with a deeper reach it might go on. Near or below the simulated amounts of N*, DFT's layers rebuild the face or react, so their saturation is unsure, and a real face may go on reacting.", "rev-vdW-DF2": 0.0, "r²SCAN+rVV10": 0.0, "optB88-vdW": 0.0, "RPBE": 0.0}, {"member": "Mo₅Si₃(110)", "note": "Any metal from the precursor by itself grows at this compound face's rates, though it would soon cover the face, so such growth may be false. At 425 to 450 °C in rev-vdW-DF2; 500 to 550 °C in r²SCAN+rVV10; 375 to 475 °C in optB88-vdW the deposit rises in step with the precursor's dose, though the precursor alone deposits almost nothing. That run has only the shared steps, and may crowd the precursor's own O, N or Si differently, so either result may be false. The precursor's carbon has no sink in the model's main runs, so any that stays shuts the face, and limits the growth by assumption. A lack of deposition by the precursor alone, or a window's upper end, is therefore no sign that it's stable. In the other limit, if its carbon can also become graphite with no barrier, which may be too easy, the precursor alone first goes on depositing at 475 °C in rev-vdW-DF2. Only bare C atoms and chains become graphite, so any other fragments can jam the face, and delay that by over 100 K. At 375 °C in optB88-vdW the cycles don't settle, but swing, and their mean is given. Such swings need the model's uniform layer, and may not be real.", "rev-vdW-DF2": 0.0, "r²SCAN+rVV10": 0.0, "optB88-vdW": 0.0, "RPBE": 0.0}, {"member": "hexagonal MoSi₂(10-11)", "note": "Any metal from the precursor by itself grows at this compound face's rates, though it would soon cover the face, so such growth may be false. At 525 °C in optB88-vdW the deposit rises in step with the precursor's dose, though the precursor alone deposits almost nothing. That run has only the shared steps, and may crowd the precursor's own O, N or Si differently, so either result may be false. The precursor's carbon has no sink in the model's main runs, so any that stays shuts the face, and limits the growth by assumption. A lack of deposition by the precursor alone, or a window's upper end, is therefore no sign that it's stable. In the other limit, if its carbon can also become graphite with no barrier, which may be too easy, the precursor alone first goes on depositing at 550 °C in rev-vdW-DF2. Only bare C atoms and chains become graphite, so any other fragments can jam the face, and delay that by over 100 K. Near or below the simulated amounts of N*, DFT's layers rebuild the face or react, so their saturation is unsure, and a real face may go on reacting.", "rev-vdW-DF2": 0.0, "r²SCAN+rVV10": 0.0, "optB88-vdW": 0.0, "RPBE": 0.0}, {"member": "tetragonal MoSi₂(110)", "note": "Any metal from the precursor by itself grows at this compound face's rates, though it would soon cover the face, so such growth may be false. The precursor's carbon has no sink in the model's main runs, so any that stays shuts the face, and limits the growth by assumption. A lack of deposition by the precursor alone, or a window's upper end, is therefore no sign that it's stable. In the other limit, if its carbon can also become graphite with no barrier, which may be too easy, the precursor alone first goes on depositing at 400 °C in rev-vdW-DF2. Only bare C atoms and chains become graphite, so any other fragments can jam the face, and delay that by over 100 K. Near or below the simulated amounts of N*, DFT's layers rebuild the face or react, so their saturation is unsure, and a real face may go on reacting.", "rev-vdW-DF2": 0.0, "r²SCAN+rVV10": 0.0, "optB88-vdW": 0.0, "RPBE": 0.0}, {"member": "tetragonal MoSi₂(112)", "note": "Any metal from the precursor by itself grows at this compound face's rates, though it would soon cover the face, so such growth may be false. At 350 to 400 °C in rev-vdW-DF2; 325 to 375 °C in r²SCAN+rVV10; 375 to 450 °C in optB88-vdW the deposit rises in step with the precursor's dose, though the precursor alone deposits almost nothing. That run has only the shared steps, and may crowd the precursor's own O, N or Si differently, so either result may be false. The precursor's carbon has no sink in the model's main runs, so any that stays shuts the face, and limits the growth by assumption. A lack of deposition by the precursor alone, or a window's upper end, is therefore no sign that it's stable. In the other limit, if its carbon can also become graphite with no barrier, which may be too easy, the precursor alone first goes on depositing at 500 °C in rev-vdW-DF2. Only bare C atoms and chains become graphite, so any other fragments can jam the face, and delay that by over 100 K. Near or below the simulated amounts of N* and Si*, DFT's layers rebuild the face or react, so their saturation is unsure, and a real face may go on reacting.", "rev-vdW-DF2": 0.0, "r²SCAN+rVV10": 0.0, "optB88-vdW": 0.0, "RPBE": 0.0}], "agreement": {"margin": 25.0, "all methods but RPBE": {"on_each_member's_sign": {"agree": 0, "disagree": 0, "too_close_to_tell": 5}, "on_each_pair's_order": {"agree": 0, "disagree": 0, "too_close_to_tell": 10}}, "all methods": {"on_each_member's_sign": {"agree": 0, "disagree": 0, "too_close_to_tell": 5}, "on_each_pair's_order": {"agree": 0, "disagree": 0, "too_close_to_tell": 10}}, "r²SCAN+rVV10 against rev-vdW-DF2": {"on_each_member's_sign": {"agree": 0, "disagree": 0, "too_close_to_tell": 5}, "on_each_pair's_order": {"agree": 0, "disagree": 0, "too_close_to_tell": 10}, "mean_difference": 0.0, "mean_absolute_difference_as_percent_of_the_mean_size": null, "mean_absolute_difference_in_changes_between_members_as_percent_of_their_mean_size": null}, "optB88-vdW against rev-vdW-DF2": {"on_each_member's_sign": {"agree": 0, "disagree": 0, "too_close_to_tell": 5}, "on_each_pair's_order": {"agree": 0, "disagree": 0, "too_close_to_tell": 10}, "mean_difference": 0.0, "mean_absolute_difference_as_percent_of_the_mean_size": null, "mean_absolute_difference_in_changes_between_members_as_percent_of_their_mean_size": null}, "RPBE against rev-vdW-DF2": {"on_each_member's_sign": {"agree": 0, "disagree": 0, "too_close_to_tell": 5}, "on_each_pair's_order": {"agree": 0, "disagree": 0, "too_close_to_tell": 10}, "mean_difference": 0.0, "mean_absolute_difference_as_percent_of_the_mean_size": null, "mean_absolute_difference_in_changes_between_members_as_percent_of_their_mean_size": null}}}]}